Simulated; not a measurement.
{"step": "cyclo[CH(O)CH2CH2CHCHCH2CH2CH]* → cyclo[CCH(O)CH2CH2CHCHCH2CH2]* + H*", "face": "Rh(100)", "method": "r²SCAN+rVV10 single points in two plane-wave PAW programs, our DFT code and VASP 6.6.1 (at 600 eV, mostly on its GW or hard potentials, with real-space projectors and from a rough start in RPBE), on a saddle and the minima on its two sides, as rev-vdW-DF2 made them from a learned potential's path. They share the slab of 80 atoms, the k-mesh and the smearing. Both values are without spin, so that they can be compared. rev-vdW-DF2 found no moment at the saddle, though r²SCAN may have a lower, magnetic state. The minima needn't be the lowest states of the reactants and products, and a star marks what is adsorbed. This tests the programs, and says nothing of the functional's own error.", "bonded": {"before": "O to 2 Rh; C to 2 Rh (×2); H to 1 Rh (×2); C to 1 Rh", "top": "O to 2 Rh; C to 2 Rh (×2); H to 1 Rh (×2); C to 1 Rh", "after": "O to 2 Rh; C to 2 Rh (×2); H to 2 Rh; C to 1 Rh; H to 1 Rh"}, "top_above_the_minimum_before_it_eV": {"our DFT code": 0.068, "VASP": 0.069, "difference": "0.001 eV, of values near zero"}, "top_above_the_minimum_after_it_eV": {"our DFT code": 0.767, "VASP": 0.767, "difference": "0.000 eV, 0.0% of their mean size"}, "run_times": ["r²SCAN+rVV10 single point on a slab in our DFT code, with a search for lower electronic states, 3 runs (101 atoms): 279 to 638 s each on 16 vCPUs (Intel Xeon)."]}